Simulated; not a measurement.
{"material": "P4/mbm Hf₃Si₂(111) on Pnnm RuP₂(001)", "family": "metals on semiconductors and insulators", "design": {"substrate": "RuP2", "film": "Hf3Si2", "fit": 1}, "method": "One abrupt interface between two stoichiometric slabs in vacuum, at 0 K, with the film strained to the substrate. Indices are on the axes of each space group's standard setting. Each crystal was relaxed beforehand in r²SCAN+rVV10 in VASP. The learned potential PET-MAD ranked its faces and endings, and with D3 chose the arrangement, and but for magnetic metals and some other magnets set the film's thinning and inner displacements and each slab's far face, which DFT holds as they are. r²SCAN+rVV10 in our DFT code (PAW, 480 eV, dipole correction) relaxed up to 6 Å on each side of the interface, and the same atoms of each slab alone, for up to three pairs of endings. The values are those of the pair with the highest work of separation less the cost of its two cuts, which is the potential's less what the bare slabs gain in DFT. Band edges are those of the unstrained bulk crystals in HSE06, plus any spin–orbit shift from r²SCAN in VASP, lined up by the atoms' potentials in each slab's middle, and followed to the interface along any field there.", "check_against_measurements": {"summary": "The barriers were compared with published measurements on 249 pairs, whatever face was measured and with a pair's two barriers related by its measured gap, and were 0.45 eV off for electrons and 0.53 for holes (root mean square), with the largest misses on wide gaps. Their differences between two substrates under one metal beat predicting none, though for electrons only narrowly without the gaps of over 5 eV, but those between two metals on one substrate didn't: they were 0.44 eV off against 0.38, though 70% of those measured at 0.2 eV or more had the right sign. The works were compared with those of 62 pairs, mostly from liquid drops on ceramics or glass and then raised by 28% (the median by which the solid metals' calculated surface energies exceed their liquids' measured surface tensions), and were 0.76 J/m² too high on average, most of all on nitrides, SiC and diamond, and their differences were worse than predicting none (1.04 against 0.54 J/m²). The dipole is unchecked. Where two metals' barriers were calculated to differ by 0.65 eV or more, the measured difference was typically a third of that, so a ranking of metals is the calculation's, and may not hold in real contacts. The 25 electron barriers that were calculated at 0.6 eV or less, with 1.5 eV or more for holes, were 0.5 eV too low on average. About a fifth of the library was added after this comparison: most of its magnets, ordered alloys and semimetals, every crystal of over 24 atoms, and those with Pr, Nd or a noble gas. Eleven electron barriers with those metals, seven of them Cr's, were then 0.77 eV off, or 0.43 without Cr on BN, which was 2.2 eV too low. Three more were stopped unfinished.", "properties": {"electron barrier": {"bar": "missed, with an error in a change of substrate of 0.63 eV, against a bar of 0.40 and 1.31 for predicting no change", "least_change_taken_as_resolved": "0.65 eV"}, "hole barrier": {"bar": "missed, with an error in a change of substrate of 0.80 eV, against a bar of 0.40 and 1.71 for predicting no change", "least_change_taken_as_resolved": "0.8 eV"}}, "failed": {"a barrier's change between two metals on one substrate": "an error of 0.44 eV, against a bar of 0.40 and 0.38 for predicting no change", "work of separation": "an error in a change of 1.04 J/m², against a bar of 0.45 and 0.54 for predicting no change"}}, "known_limit": "Against measurements of liquid metals on crystals with a gap, this method's works of separation did worse than predicting no change. They are those of ideal, clean faces, and can be many times the measured ones, above all on diamond, SiC and nitrides.", "warnings": ["Nothing tests how far the two crystals would react in time, or whether this interface could be grown. Other faces, endings or oxygen contents can give very different values."], "caution": "Some of these results are doubtful; see the notes after them.", "substrate": {"formula": "RuP2", "space_group": "Pnnm", "lattice_lengths_A": [5.105, 5.891, 2.889], "face": "(001)", "cells_in_the_ending": 1, "outer_planes_before_relaxing": "RuP₂, RuP₂ at 1.4 Å, RuP₂ at 2.9 Å", "on_the_relaxed_bare_face": "each element's outermost atom lies at a depth of 0.0 Å for P and 0.0 Å for Ru", "hse06_gap_eV": 1.05, "r2scan_rvv10_gap_without_spin_orbit_coupling_eV": 0.61, "spin_orbit_coupling_included": true, "bare_ionisation_energy_eV": 5.54, "bare_electron_affinity_eV": 4.49}, "film": {"formula": "Hf3Si2", "space_group": "P4/mbm", "lattice_lengths_A": [6.986, 6.986, 3.644], "face": "(111)", "cells_in_the_ending": 1, "outer_planes_before_relaxing": "HfSi, Hf₄ at 1.0 Å, HfSi at 1.9 Å, Si₂ at 2.5 Å", "on_the_relaxed_bare_face": "each element's outermost atom lies at a depth of 0.0 Å for Si and 0.0 Å for Hf", "note": "The lattice lengths are the unstrained crystal's, and the bare levels the strained film's.", "bare_work_function_eV": 3.95}, "fit": "1 cell of Hf₃Si₂(111) on 2 of RuP₂(001), with [10-1] along [110], in 60.1 Å² and 136 atoms; the film is strained by +3.3% and −4.0% in the plane and −0.1% along its normal", "values": {"electron_barrier_eV": 0.43, "hole_barrier_eV": 0.61, "work_of_separation_J_per_m2": 4.11, "shortest_distance_across_A": 2.28, "interface_dipole_eV": -0.98}, "standard_errors": {"work_of_separation_J_per_m2": 0.04, "electron_barrier_eV": 0.07, "hole_barrier_eV": 0.07, "interface_dipole_eV": 0.29, "shortest_distance_across_A": 0.04}, "definitions": {"electron_barrier_eV": "The substrate's conduction edge less the Fermi level.", "hole_barrier_eV": "The Fermi level less the substrate's valence edge.", "work_of_separation_J_per_m2": "The energy to part the interface into two relaxed slabs, with the film still strained.", "shortest_distance_across_A": "The shortest distance between an atom of the substrate and one of the film.", "interface_dipole_eV": "How far joining raises the film's levels against the substrate's, from where a common vacuum level puts them.", "standard_errors": "Rough allowances for tied endings, a field in a slab, charge in r²SCAN's bands or a semimetal's gap on the k-mesh. They aren't statistical, and leave out the method's own error."}, "search": ["the learned potential PET-MAD, with D3's dispersion, relaxed 32 placings of 3 pairs of endings, and has a work of separation of 4.07 J/m² for this one", "RuP₂ ends, before relaxing and in one cell of its face, in RuP₂, RuP₂ at 1.4 Å, RuP₂ at 2.9 Å", "Hf₃Si₂ ends, before relaxing and in one cell of its face, in HfSi, Hf₄ at 1.0 Å, HfSi at 1.9 Å, Si₂ at 2.5 Å"], "other_endings": ["in the same DFT with Hf₃Si₂ ending in Si, HfSi at 0.6 Å, Hf₄ at 1.5 Å, HfSi at 2.3 Å (the cut goes through a plane of Si₂, and leaves it partly filled, with Si), which ranks 0.12 J/m² behind: electron barrier 0.29 eV, hole barrier 0.75 eV, dipole −0.41 eV and work of separation 4.03 J/m², with a bare work function of 4.38 eV for Hf₃Si₂ and Si–P nearest across (its joined cell's furthest atom, of P, moved 0.72 Å; less sure, for states deep in a bare slab's gap)", "in the same DFT with Hf₃Si₂ ending in Si₂, HfSi at 0.6 Å, Hf₄ at 1.5 Å, HfSi at 2.3 Å, which ranks 0.62 J/m² behind: electron barrier 0.50 eV, hole barrier 0.54 eV, dipole −0.37 eV and work of separation 3.50 J/m², with a bare work function of 4.63 eV for Hf₃Si₂ and Si–Ru nearest across (its joined cell's furthest atom, of Si, moved 0.48 Å; less sure, for states deep in a bare slab's gap)", "another pair of endings ties with the first, in this ranking or in the potential's alone, so its values could have come first"], "bonding": "shortest distance across 2.28 Å (Si–P, the film's atom first); contacts within 1.17 times their covalent radii and 0.7 Å of both atoms' shortest: Si–P 3.3 per nm² at 2.28–2.49 Å, Si–Ru 1.7 per nm² at 2.44 Å, Hf–P 20.0 per nm² at 2.45–2.94 Å, Hf–Ru 11.6 per nm² at 2.66–3.36 Å", "structure": {"cell_A": [[5.105, 5.891, 0.0], [-5.105, 5.891, 0.0], [0.0, 0.0, 48.0]], "symbols": "Ru P P Ru P P Ru P P Ru P P Ru P P Ru P P Ru P P Ru P P Ru P P Ru P P Ru P P Ru P P Ru P P Ru P P Ru P P Ru P P Ru P P Ru P P Ru P P Ru P P Ru P P Ru P P Ru P P Ru P P Ru P P Ru P P Ru P P Ru P P Ru P P Ru P P Ru P P Ru P P Si Si Hf Si Hf Hf Hf Hf Si Hf Si Si Hf Si Hf Hf Hf Hf Si Hf Si Si Hf Si Hf Hf Hf Hf Si Hf Si Si Hf Si Hf Hf Hf Hf Si Hf", "substrate_atoms": 96, "positions_from_the_learned_potential_A": [[2.55, 2.95, 7.09], [1.77, 5.13, 7.07], [-1.78, 6.65, 7.07], [-5.1, 5.89, 8.42], [-0.83, 9.58, 8.35], [0.83, 2.2, 8.35], [-2.55, 8.84, 9.84], [1.73, 5.14, 9.82], [-1.73, 6.64, 9.82], [-5.1, 5.89, 11.24], [-0.83, 9.57, 11.26], [0.83, 2.21, 11.26], [2.55, 2.95, 12.69], [1.72, 5.15, 12.69], [-1.72, 6.64, 12.69], [0.0, 0.0, 14.13], [-0.83, 9.58, 14.13], [0.83, 2.2, 14.13], [2.55, 2.95, 15.58], [1.72, 5.15, 15.58], [-1.72, 6.64, 15.58], [0.0, 0.0, 17.02], [-0.83, 9.58, 17.02], [0.83, 2.2, 17.02], [2.55, 2.95, 18.47], [1.72, 5.15, 18.47], [-1.72, 6.64, 18.47], [0.0, 0.0, 19.91], [-0.83, 9.58, 19.91], [0.83, 2.2, 19.91], [2.55, 2.95, 21.36], [1.72, 5.15, 21.36], [-1.72, 6.64, 21.36], [0.0, 0.0, 22.8], [-0.83, 9.58, 22.8], [0.83, 2.2, 22.8], [2.55, 2.95, 24.22], [1.72, 5.15, 24.24], [-1.71, 6.63, 24.25], [0.01, 11.77, 25.63], [-0.81, 9.58, 25.64], [0.81, 2.21, 25.62], [2.58, 2.98, 27.04], [1.73, 5.18, 27.19], [-1.68, 6.64, 27.22], [0.01, 0.04, 28.45], [-0.88, 9.61, 28.61], [0.75, 2.16, 28.22], [2.55, 8.84, 7.09], [-3.33, 5.13, 7.07], [3.33, 6.65, 7.07], [0.0, 5.89, 8.42], [-0.83, 3.68, 8.35], [0.83, 8.09, 8.35], [-2.55, 2.95, 9.84], [-3.37, 5.14, 9.82], [3.37, 6.64, 9.82], [0.0, 5.89, 11.24], [-0.83, 3.68, 11.26], [0.83, 8.1, 11.26], [2.55, 8.84, 12.69], [-3.38, 5.15, 12.69], [3.38, 6.64, 12.69], [0.0, 5.89, 14.13], [-0.83, 3.69, 14.13], [0.83, 8.09, 14.13], [2.55, 8.84, 15.58], [-3.38, 5.15, 15.58], [3.38, 6.64, 15.58], [0.0, 5.89, 17.02], [-0.83, 3.69, 17.02], [0.83, 8.09, 17.02], [2.55, 8.84, 18.47], [-3.38, 5.15, 18.47], [3.38, 6.64, 18.47], [0.0, 5.89, 19.91], [-0.83, 3.69, 19.91], [0.83, 8.09, 19.91], [2.55, 8.84, 21.36], [-3.38, 5.15, 21.36], [3.38, 6.64, 21.36], [0.0, 5.89, 22.8], [-0.83, 3.69, 22.8], [0.83, 8.09, 22.8], [2.55, 8.84, 24.25], [-3.38, 5.16, 24.24], [3.38, 6.62, 24.25], [0.0, 5.89, 25.7], [-0.85, 3.69, 25.67], [0.82, 8.09, 25.69], [2.52, 8.83, 27.11], [-3.37, 5.17, 27.16], [3.37, 6.63, 27.14], [0.03, 5.92, 28.61], [-0.87, 3.75, 28.57], [0.9, 8.05, 28.69], [0.38, 9.38, 40.93], [-2.37, 3.49, 40.93], [-3.55, 5.81, 40.4], [1.56, 2.57, 40.28], [-0.98, 1.6, 39.58], [-1.02, 7.49, 39.58], [3.38, 4.48, 39.5], [-0.27, 4.48, 39.5], [1.56, 6.46, 38.98], [1.55, 9.07, 38.41], [0.27, 11.47, 38.03], [-2.26, 5.58, 38.03], [1.56, 2.04, 37.56], [1.55, 4.65, 37.34], [-1.0, 3.67, 36.57], [-1.0, 9.56, 36.57], [3.3, 6.62, 36.59], [-0.19, 6.62, 36.59], [1.55, 8.6, 35.82], [-3.55, 5.31, 35.57], [0.28, 1.77, 35.13], [-2.28, 7.66, 35.12], [1.53, 4.13, 34.67], [1.55, 6.73, 34.37], [-0.99, 5.76, 33.65], [4.09, 5.74, 33.72], [-1.78, 2.79, 33.6], [-0.19, 8.7, 33.6], [-3.52, 4.78, 32.95], [-3.59, 7.39, 32.69], [0.27, 3.85, 32.15], [2.79, 3.86, 32.24], [1.5, 6.24, 31.74], [1.56, 8.85, 31.27], [-0.97, 7.83, 30.64], [-1.05, 1.94, 30.52], [-1.74, 4.96, 30.74], [-0.26, 10.86, 30.91], [-3.57, 6.91, 30.1], [1.73, 3.87, 29.75]], "relaxed_positions_A": [[2.55, 2.95, 7.09], [1.77, 5.13, 7.07], [-1.78, 6.65, 7.07], [-5.1, 5.89, 8.42], [-0.83, 9.58, 8.35], [0.83, 2.2, 8.35], [-2.55, 8.84, 9.84], [1.73, 5.14, 9.82], [-1.73, 6.64, 9.82], [-5.1, 5.89, 11.24], [-0.83, 9.57, 11.26], [0.83, 2.21, 11.26], [2.55, 2.95, 12.69], [1.72, 5.15, 12.69], [-1.72, 6.64, 12.69], [0.0, 0.0, 14.13], [-0.83, 9.58, 14.13], [0.83, 2.2, 14.13], [2.55, 2.95, 15.58], [1.72, 5.15, 15.58], [-1.72, 6.64, 15.58], [0.0, 0.0, 17.02], [-0.83, 9.58, 17.02], [0.83, 2.2, 17.02], [2.55, 2.95, 18.47], [1.72, 5.15, 18.47], [-1.72, 6.64, 18.47], [0.0, 0.0, 19.91], [-0.83, 9.58, 19.91], [0.83, 2.2, 19.91], [2.55, 2.95, 21.36], [1.72, 5.15, 21.36], [-1.72, 6.64, 21.36], [0.0, 0.0, 22.8], [-0.83, 9.58, 22.8], [0.83, 2.2, 22.8], [2.55, 2.95, 24.25], [1.71, 5.15, 24.25], [-1.72, 6.64, 24.26], [0.01, 11.77, 25.64], [-0.8, 9.58, 25.68], [0.83, 2.2, 25.64], [2.59, 2.98, 27.12], [1.7, 5.2, 27.16], [-1.7, 6.64, 27.24], [-0.02, 0.07, 28.46], [-1.06, 9.8, 28.73], [0.75, 2.16, 28.26], [2.55, 8.84, 7.09], [-3.33, 5.13, 7.07], [3.33, 6.65, 7.07], [0.0, 5.89, 8.42], [-0.83, 3.68, 8.35], [0.83, 8.09, 8.35], [-2.55, 2.95, 9.84], [-3.37, 5.14, 9.82], [3.37, 6.64, 9.82], [0.0, 5.89, 11.24], [-0.83, 3.68, 11.26], [0.83, 8.1, 11.26], [2.55, 8.84, 12.69], [-3.38, 5.15, 12.69], [3.38, 6.64, 12.69], [0.0, 5.89, 14.13], [-0.83, 3.69, 14.13], [0.83, 8.09, 14.13], [2.55, 8.84, 15.58], [-3.38, 5.15, 15.58], [3.38, 6.64, 15.58], [0.0, 5.89, 17.02], [-0.83, 3.69, 17.02], [0.83, 8.09, 17.02], [2.55, 8.84, 18.47], [-3.38, 5.15, 18.47], [3.38, 6.64, 18.47], [0.0, 5.89, 19.91], [-0.83, 3.69, 19.91], [0.83, 8.09, 19.91], [2.55, 8.84, 21.36], [-3.38, 5.15, 21.36], [3.38, 6.64, 21.36], [0.0, 5.89, 22.8], [-0.83, 3.69, 22.8], [0.83, 8.09, 22.8], [2.55, 8.83, 24.25], [-3.37, 5.14, 24.25], [3.38, 6.63, 24.24], [-0.0, 5.9, 25.71], [-0.86, 3.69, 25.71], [0.84, 8.09, 25.75], [2.57, 8.8, 27.16], [-3.4, 5.14, 27.17], [3.38, 6.63, 27.1], [0.01, 5.92, 28.66], [-0.95, 3.84, 28.62], [1.41, 7.67, 29.18], [0.22, 9.54, 40.92], [-2.53, 3.65, 40.91], [-3.71, 5.97, 40.39], [1.4, 2.73, 40.26], [-1.14, 1.76, 39.56], [-1.18, 7.65, 39.56], [3.22, 4.64, 39.49], [-0.43, 4.64, 39.49], [1.4, 6.61, 38.96], [1.39, 9.23, 38.39], [0.11, 11.63, 38.02], [-2.42, 5.74, 38.02], [1.4, 2.19, 37.55], [1.39, 4.81, 37.33], [-1.16, 3.83, 36.55], [-1.16, 9.72, 36.55], [3.14, 6.78, 36.58], [-0.35, 6.78, 36.58], [1.4, 8.75, 35.81], [-3.71, 5.46, 35.56], [0.12, 1.9, 35.12], [-2.43, 7.81, 35.1], [1.37, 4.24, 34.66], [1.39, 6.84, 34.36], [-1.15, 5.85, 33.68], [3.93, 5.82, 33.75], [-1.95, 2.89, 33.56], [-0.34, 8.8, 33.56], [-3.66, 4.9, 32.96], [-3.74, 7.51, 32.7], [0.12, 3.96, 32.17], [2.64, 3.95, 32.23], [1.37, 6.36, 31.7], [1.41, 9.0, 31.29], [-1.07, 7.94, 30.42], [-1.24, 2.04, 30.42], [-1.86, 5.07, 30.73], [-0.4, 10.95, 30.93], [-3.71, 6.98, 30.17], [1.54, 3.93, 29.76]], "largest_force_eV_per_A": 0.034}, "notes_on_the_results": {"warnings": ["Alone, the slab of RuP₂ has states deep in its gap, as a face that isn't fully reconstructed does. Its bare levels, the dipole and the work may therefore be far from a real surface's, and so may the line-up where the crystals hardly bond."]}, "run_times": ["structure search with the learned potential PET-MAD and D3 (136 atoms): 371 s on 16 vCPUs (AMD EPYC).", "r²SCAN+rVV10 potentials and edges of a bulk crystal in our DFT code (6 atoms): 6 s on 16 vCPUs (AMD EPYC).", "HSE06 band edges of a bulk crystal in our DFT code (6 atoms): 5 s on 16 vCPUs (AMD EPYC).", "r²SCAN+rVV10 relaxation of a slab in our DFT code, 7 runs (40 to 136 atoms): 44 to 500 s each on 16 vCPUs (AMD EPYC, Intel Xeon).", "r²SCAN+rVV10 single point of a slab in our DFT code, 7 runs (40 to 136 atoms): 37 to 458 s each on 16 vCPUs (AMD EPYC, Intel Xeon)."]}